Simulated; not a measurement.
{"title": "Ordered monolayers of R–SiMe₂(NMe₂) (R = benzyl) on 4H-SiC(0001), with one OH on each top Si atom", "method": "Plane-wave PAW DFT in VASP 6.6.1, at 0 K with no vibrations. rev-vdW-DF2 relaxed the structures, and r²SCAN+rVV10, optB88-vdW and BEEF-vdW are single points on those. The three vdW-DFs use VASP's recommended PAW datasets at 500 eV, and r²SCAN+rVV10 harder ones at 600 eV. The single points have real-space projectors, a dipole correction and on a metal a finer mesh of k-points than the relaxations. Smearing is Gaussian, of 0.15 eV on a metal and otherwise 0.03, and energies are extrapolated to none. At each density, rigid molecules with extended chains were packed from random starts, the learned potential PET-MAD-S with D3 relaxed and varied the best of those, and DFT relaxed the lowest few. The free molecule is the lowest of up to four conformers, with its chain extended.", "known_errors": "This kind of calculation missed our marks against measured monolayers, each of which was compared at its measured density, or else at the one with the lowest energy per molecule. For 33 layers the change of work function was off by 0.5 to 0.6 eV (69 to 87%, by the functional), mostly too negative, which is about as poor as guessing one value. Only 8 of those were measured from a clean face, and there rev-vdW-DF2 was off by 0.4 eV (56%). The tilts of 22 were off by 23° (109%), mostly too large. The thicknesses of 13 were off by 18%, and the densities of 18 by 19%, both mostly too small. The energies are unchecked. A second, harder search of 55 random layers found a packing over 0.1 eV lower for 3 of them, by up to 0.3 eV (16%). It moved their changes of work function, which depend strongly on the packing, by about 0.14 eV (12%) on average, and by up to 1.6 eV. Finer k-points moved 16 layers' energies by at most 0.02 eV (0.3% on average). The layer is a perfect crystal with at most three molecules in its cell, on a flat face. So small a cell can space the heads unevenly, which overstates a layer's crowding. A real layer has disordered chains, domains and pinholes, and may rebuild the face, as thiolates do on Cu, Ag and Au by binding adatoms. The search started from the stated form of the head, with acidic protons free to move, so another form may be lower. No barrier to forming the layer, or to its falling apart, was calculated. The energies leave out the entropy that a gas loses on binding, and any solvent, so they don't by themselves say which density forms. ", "face": {"name": "4H-SiC(0001), with one OH on each top Si atom", "made": "The slab was cut from the bulk crystal, with 4 bilayers and an H-capped back. The lowest bilayer and its H are held. The best arrangements from annealing with the learned potential PET-MAD-S were at most 0.01 eV lower in DFT. It keeps the lattice constants of r²SCAN+rVV10, and was relaxed again in each layer's own cell.", "reference": "In some cells the clean face takes another form, which in rev-vdW-DF2 lowers its energy by 0.17 eV per nm², and changes its work function by +0.25 eV. The energies and changes of work function all count from that form, whose gain per area and vacuum level are from runs in one such cell.", "caveat": "The full, ordered layer is an idealised ending. It ends on a hexagonally stacked bilayer, which is one of this polytype's two sorts of terrace."}, "molecule": {"formula": "C₁₁H₁₉NSi", "smiles": "CN(C)[Si](C)(C)Cc1ccccc1", "R": "benzyl"}, "equation": "O–H* + R–SiMe₂(NMe₂) → O–SiMe₂R* + HNMe₂", "notation": "* marks what is on the face, and a negative energy is downhill from the clean face and the gas. A tilt is from the face's normal, and the thickness runs from the clean face's highest atom to each molecule's highest, both other than H, and is averaged over the cell's molecules. The change of work function is that of the vacuum level over the face, against that under the slab. It leaves out band bending.", "layers": [{"molecules_per_nm²": 3.05, "area_per_molecule_Å²": 32.8, "molecules_in_the_cell": 2, "k_points": "2×3", "energy_of_the_equation_per_molecule_eV": {"rev-vdW-DF2": -0.48, "r²SCAN+rVV10": -0.6, "optB88-vdW": -0.76, "BEEF-vdW": -0.17}, "energy_per_area_in_rev-vdW-DF2_eV_per_nm²": -1.5, "change_of_work_function_eV": {"rev-vdW-DF2": -0.19, "r²SCAN+rVV10": -0.15, "optB88-vdW": -0.18, "BEEF-vdW": -0.15}, "tilt_of_each_tail_degrees": [3, 2], "thickness_Å": 6.8, "each_molecule's_bonds_to_the_face_Å": ["Si–O 1.68", "Si–O 1.68"], "packings_relaxed_with_the_potential": 80, "DFT's_other_packings_above_it_eV_per_molecule": [0.13, 0.19]}, {"molecules_per_nm²": 2.44, "area_per_molecule_Å²": 40.9, "molecules_in_the_cell": 1, "k_points": "2×3", "energy_of_the_equation_per_molecule_eV": {"rev-vdW-DF2": -0.3, "r²SCAN+rVV10": -0.41, "optB88-vdW": -0.55, "BEEF-vdW": -0.03}, "energy_per_area_in_rev-vdW-DF2_eV_per_nm²": -0.7, "change_of_work_function_eV": {"rev-vdW-DF2": -0.06, "r²SCAN+rVV10": -0.03, "optB88-vdW": -0.06, "BEEF-vdW": -0.04}, "tilt_of_each_tail_degrees": [6], "thickness_Å": 6.8, "each_molecule's_bonds_to_the_face_Å": ["Si–O 1.68"], "packings_relaxed_with_the_potential": 80, "DFT's_other_packings_above_it_eV_per_molecule": [0.13, 0.13]}, {"molecules_per_nm²": 2.04, "area_per_molecule_Å²": 49.1, "molecules_in_the_cell": 1, "k_points": "2×3", "energy_of_the_equation_per_molecule_eV": {"rev-vdW-DF2": -0.49, "r²SCAN+rVV10": -0.6, "optB88-vdW": -0.72, "BEEF-vdW": -0.34}, "energy_per_area_in_rev-vdW-DF2_eV_per_nm²": -1.0, "change_of_work_function_eV": {"rev-vdW-DF2": 0.02, "r²SCAN+rVV10": 0.05, "optB88-vdW": 0.02, "BEEF-vdW": 0.03}, "tilt_of_each_tail_degrees": [14], "thickness_Å": 6.6, "each_molecule's_bonds_to_the_face_Å": ["Si–O 1.68"], "packings_relaxed_with_the_potential": 80, "DFT's_other_packings_above_it_eV_per_molecule": [0.04, 0.29]}], "between_the_densities": {"molecules_per_nm²_with_the_lowest_energy_per_molecule": {"rev-vdW-DF2": 2.04, "r²SCAN+rVV10": 3.05, "optB88-vdW": 3.05, "BEEF-vdW": 2.04}, "one_density_is_within_0.05_eV_of_the_lowest_in_every_method": true, "energy_of_each_added_molecule_eV": {"from 2.04 to 2.44 per nm²": {"rev-vdW-DF2": 0.6, "r²SCAN+rVV10": 0.5, "optB88-vdW": 0.3, "BEEF-vdW": 1.5}, "from 2.44 to 3.05 per nm²": {"rev-vdW-DF2": -1.2, "r²SCAN+rVV10": -1.3, "optB88-vdW": -1.6, "BEEF-vdW": -0.7}}, "note": "An added molecule's energy is a small difference between two layers, which magnifies their errors several times."}, "structure_of_one_layer": {"molecules_per_nm²": 3.05, "cell_Å": [[-5.326, 9.225, 0.0], [-5.326, -3.075, 0.0], [0.0, 0.0, 42.0]], "atoms_Å": ["C -5.33 3.07 2.10 held", "H -5.33 3.08 1.00 held", "Si -4.44 4.61 2.73 held", "C -4.44 4.61 4.62", "Si -5.32 3.08 5.26", "C -5.32 3.08 7.15", "Si -3.54 3.07 7.79", "C -3.53 3.06 9.69", "Si -5.30 3.09 10.28", "O -5.13 3.17 11.93", "H -5.90 3.56 12.40", "C -7.99 4.61 2.10 held", "H -7.99 4.61 1.00 held", "Si -7.10 6.15 2.73 held", "C -7.10 6.15 4.63", "Si -7.99 4.61 5.26", "C -7.99 4.61 7.14", "Si -6.22 4.61 7.79", "C -6.23 4.61 9.69", "Si -7.99 4.60 10.39", "O -7.93 4.57 12.04", "C -2.66 4.61 2.10 held", "H -2.66 4.61 1.00 held", "Si -7.10 3.07 2.73 held", "C -7.10 3.07 4.62", "Si -2.66 4.61 5.26", "C -2.66 4.61 7.15", "Si -6.21 1.54 7.78", "C -6.20 1.56 9.67", "Si -7.97 1.54 10.27", "O -7.85 1.50 11.94", "H -3.35 4.24 12.35", "C -5.33 6.15 2.10 held", "H -5.33 6.15 1.00 held", "Si -4.44 7.69 2.73 held", "C -4.44 7.69 4.62", "Si -5.33 6.15 5.26", "C -5.33 6.15 7.15", "Si -3.55 6.15 7.80", "C -8.88 3.08 9.71", "Si -5.34 6.16 10.29", "O -5.38 6.17 11.94", "H -6.17 6.67 12.27", "C -2.66 -1.54 2.10 held", "H -2.66 -1.54 1.00 held", "Si -1.78 0.00 2.73 held", "C -1.77 -0.00 4.63", "Si -2.66 -1.54 5.26", "C -2.67 -1.54 7.16", "Si -6.21 7.69 7.78", "C -6.21 7.71 9.67", "Si -7.98 7.69 10.27", "O -7.86 7.64 11.94", "H -3.36 -1.95 12.34", "C -5.33 -0.00 2.10 held", "H -5.33 0.00 1.00 held", "Si -4.44 1.54 2.73 held", "C -4.44 1.54 4.63", "Si -5.33 -0.00 5.26", "C -5.33 -0.00 7.16", "Si -3.55 0.00 7.80", "C -3.55 0.00 9.71", "Si -5.34 0.01 10.29", "O -5.39 0.05 11.95", "H -6.19 0.55 12.25", "C 0.00 -0.00 2.10 held", "H 0.00 0.00 1.00 held", "Si -4.44 -1.54 2.73 held", "C -4.44 -1.54 4.62", "Si 0.00 0.00 5.26", "C 0.00 0.00 7.15", "Si -8.87 6.14 7.79", "C -8.86 6.13 9.69", "Si -10.63 6.17 10.28", "O -10.45 6.22 11.94", "H -0.57 0.44 12.42", "C -2.66 1.54 2.10 held", "H -2.66 1.54 1.00 held", "Si -1.78 3.07 2.73 held", "C -1.78 3.07 4.63", "Si -2.66 1.53 5.26", "C -2.66 1.53 7.15", "Si -0.90 1.54 7.79", "C -6.23 -1.54 9.69", "Si -2.66 1.53 10.39", "O -2.62 1.50 12.04", "Si -2.70 1.54 13.72", "C -1.10 0.90 14.45", "C -2.85 3.24 14.49", "C -4.09 0.51 14.47", "C -4.08 0.43 15.98", "C -5.04 1.13 16.73", "C -5.07 1.06 18.12", "C -4.14 0.28 18.81", "C -3.18 -0.42 18.08", "C -3.15 -0.35 16.69", "H -1.16 1.12 15.53", "H -0.97 -0.19 14.35", "H -0.22 1.42 14.07", "H -3.74 3.80 14.18", "H -2.95 3.03 15.57", "H -1.96 3.87 14.35", "H -5.05 0.92 14.13", "H -3.99 -0.49 14.03", "H -5.79 1.74 16.21", "H -5.84 1.61 18.67", "H -4.16 0.22 19.90", "H -2.43 -1.04 18.60", "H -2.38 -0.91 16.15", "Si -8.01 4.57 13.72", "C -6.60 3.60 14.48", "C -7.83 6.26 14.49", "C -9.61 3.87 14.47", "C -9.65 3.89 15.98", "C -9.88 5.06 16.71", "C -9.93 5.05 18.10", "C -9.74 3.86 18.81", "C -9.51 2.68 18.10", "C -9.47 2.70 16.71", "H -6.88 3.50 15.55", "H -6.45 2.59 14.08", "H -5.66 4.16 14.45", "H -8.74 6.87 14.43", "H -7.64 6.08 15.56", "H -6.98 6.85 14.12", "H -10.41 4.50 14.05", "H -9.77 2.86 14.08", "H -10.03 6.01 16.19", "H -10.11 5.99 18.64", "H -9.77 3.86 19.90", "H -9.37 1.74 18.63", "H -9.29 1.76 16.17"]}, "run_times": ["rev-vdW-DF2 relaxation of a molecule in VASP, with the learned potential PET-MAD-S choosing the steps, 4 runs (32 atoms): 348 to 953 s each on 32 vCPUs (AMD EPYC).", "single points of a molecule in VASP, in rev-vdW-DF2, optB88-vdW, BEEF-vdW (32 atoms): 413 s on 32 vCPUs (Intel Xeon).", "single points of a molecule in VASP, in r²SCAN+rVV10 (32 atoms): 520 s on 32 vCPUs (AMD EPYC).", "rev-vdW-DF2 relaxation of a molecule in VASP, with the learned potential PET-MAD-S choosing the steps (10 atoms): 458 s on 8 vCPUs (AMD EPYC).", "single points of a molecule in VASP, in rev-vdW-DF2, optB88-vdW, BEEF-vdW (10 atoms): 708 s on 8 vCPUs (AMD EPYC).", "single points of a molecule in VASP, in r²SCAN+rVV10 (10 atoms): 599 s on 8 vCPUs (AMD EPYC).", "search over packings with the learned potential PET-MAD-S and D3 (132 atoms): 721 s on 32 vCPUs (Intel Xeon).", "rev-vdW-DF2 relaxation in VASP, with the learned potential PET-MAD-S choosing the steps, 18 runs (55 to 132 atoms): 175 to 847 s each on 32 vCPUs (AMD EPYC, Intel Xeon).", "single points in VASP, in rev-vdW-DF2, optB88-vdW, BEEF-vdW, 6 runs (55 to 132 atoms): 179 to 556 s each on 32 vCPUs (AMD EPYC, Intel Xeon).", "single points in VASP, in r²SCAN+rVV10, 6 runs (55 to 132 atoms): 235 to 1,102 s each on 32 vCPUs (AMD EPYC, Intel Xeon).", "single points in VASP, in rev-vdW-DF2, with spin, 3 runs (77 to 132 atoms): 215 to 450 s each on 32 vCPUs (Intel Xeon).", "search over packings with the learned potential PET-MAD-S and D3, 2 runs (77 to 88 atoms): 400 to 411 s each on 16 vCPUs (AMD EPYC)."]}